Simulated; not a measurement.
{"formula": "ZrCo6Si4", "space_group": "P-6m2", "property": "magnetic ground state among collinear orders", "method": {"name": "r²SCAN", "program": "dft", "known_error": "On metals of V to Ni other than oxides and halides in our tests, it told rightly whether a magnet has a net moment or is an antiferromagnet in 82 of 96, made strong magnets' net moments 14% too large on average, and gave moments to 13 of 22 that have no magnetic order. Its competing phases and elements may have used any of our builds. Put on one zero, their energies agreed within 0.13 meV per atom in nine of ten, but about one magnetic run in fifty ended in another state."}, "notes": ["The moments are spins alone, and a site's is that within a sphere whose radius is about 0.4 of its atom's shortest bond.", "A label such as Co2 counts that element's sites, in the structure's order.", "Plain r²SCAN's moments in the antiferromagnetic metals that we tested were about right where the measured ones are large, but 1 to 2 μB too high where those are about 2 μB or less. Plain r²SCAN also gives moments, small or large, to many metals that have no magnetic order."], "caution": "Some of these results are doubtful; see the notes after them.", "structure": {"cell": {"a": 6.477, "c": 3.554}, "sites": [["Zr", "1a", 0, 0, 0], ["Co", "3j", 0.534, 0.466, 0], ["Co", "3k", 0.2034, 0.7966, 0.5], ["Si", "1c", "1/3", "2/3", 0], ["Si", "3k", 0.8022, 0.1978, 0.5]], "relaxed_in": "r²SCAN", "starting_structure": "a guess, made by putting other elements into another crystal's structure, and relaxing or resizing it with learned potentials"}, "values": {"magnetic_order": "antiferromagnetic", "kind_of_order_is_decided_in_this_method": true, "net_moment_μB_per_formula_unit": 0.0, "site_moments_μB": {"Co2": [0.78, -0.78]}, "list_of_orders": [{"order": "the ground state's order (spins opposed in all of the Co2–Co2 pairs at 3.54 Å)", "energy_meV_per_magnetic_atom": -12.0}, {"order": "spins opposed in 1/3 of the Co1–Co2 pairs at 2.65 Å and none of the Co2–Co2 pairs at 3.54 Å", "energy_meV_per_magnetic_atom": -9.0}, {"order": "parallel spins (0.3 μB on Co)", "energy_meV_per_magnetic_atom": 0}]}, "ground_state": {"method": "r²SCAN", "program": "dft", "energy_above_hull_meV_per_atom": 0}, "notes_on_the_results": {"notes": ["By their coarse meshes of k-points, the list's energies can be several meV off.", "Spins are parallel out to 2.53 Å, and opposed in all of the Co2–Co2 pairs at 3.55 Å and in none at 3.95 Å. The spins form alternating (001) layers, 3.6 Å apart.", "This is the lowest state found from 15 collinear starts. The list's distances and energies, per magnetic atom, are from rougher runs with fewer k-points, on the structure relaxed from parallel spins. With the two compared states relaxed and with the full k-points, this state lies 13.8 meV per magnetic atom below parallel spins. The list leaves out the state without moments, which lies at +11.0. The atoms that count as magnetic here are half of the Co."]}}